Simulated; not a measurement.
{"series": "The (010) films of TiSi2 (C54) with both faces ending in Si that, as cut, lies 0.72 Å above the next layer, of Ti, with Cl on the upper face", "what_changes": "the thickness", "about": "These values are gathered from the members' own records, and the series may have further members that aren't given here. A pair of members is compared in the methods that have both. The methods disagree on it if two put it in opposite orders, each by more than any stated margin, and it's otherwise too close to tell if one is within that margin. Signs are counted likewise. A percentage is null where the mean size is within the margin. Agreement between methods doesn't show that they're right.", "quantities": [{"quantity": "the ballistic conductance per area along [100], in 1/(fΩ m²)", "methods_and_checks": ["Plane-wave DFT in VASP, for perfect, free-standing cuts through the crystal, relaxed in r²SCAN, and scaled to each other method's lattice. The cover has one atom in each repeat of the bare film, or 4.9 per nm². It's perfectly ordered, so it changes the bands but scatters nothing. Its atoms lie 4.8 Å apart, in rows that are 4.3 Å apart and run at 0° to [100] and 61° to [10-1]. Sizes are nominal. The ballistic conductance counts the open channels at 300 K, and isn't a resistivity. It hasn't been checked against measurements."], "members": [{"member": "0.62 nm, of Ti3ClSi6", "r²SCAN": 0.292, "PBEsol": 0.322, "RPBE": 0.31}, {"member": "1.24 nm, of Ti6ClSi12", "r²SCAN": 0.451, "PBEsol": 0.462, "RPBE": 0.449}], "agreement": {"margin": 0.02, "all methods": {"on_each_member's_sign": {"agree": 2, "disagree": 0}, "on_each_pair's_order": {"agree": 1, "disagree": 0}}, "PBEsol against r²SCAN": {"on_each_member's_sign": {"agree": 2, "disagree": 0}, "on_each_pair's_order": {"agree": 1, "disagree": 0}, "mean_difference": 0.0205, "mean_absolute_difference_as_percent_of_the_mean_size": 5.5, "mean_absolute_difference_in_changes_between_members_as_percent_of_their_mean_size": 11.9}, "RPBE against r²SCAN": {"on_each_member's_sign": {"agree": 2, "disagree": 0}, "on_each_pair's_order": {"agree": 1, "disagree": 0}, "mean_difference": 0.008, "mean_absolute_difference_as_percent_of_the_mean_size": 2.7, "mean_absolute_difference_in_changes_between_members_as_percent_of_their_mean_size": 12.6}}}, {"quantity": "the ballistic conductance per area along [10-1], in 1/(fΩ m²)", "methods_and_checks": ["Plane-wave DFT in VASP, for perfect, free-standing cuts through the crystal, relaxed in r²SCAN, and scaled to each other method's lattice. The cover has one atom in each repeat of the bare film, or 4.9 per nm². It's perfectly ordered, so it changes the bands but scatters nothing. Its atoms lie 4.8 Å apart, in rows that are 4.3 Å apart and run at 0° to [100] and 61° to [10-1]. Sizes are nominal. The ballistic conductance counts the open channels at 300 K, and isn't a resistivity. It hasn't been checked against measurements."], "members": [{"member": "0.62 nm, of Ti3ClSi6", "r²SCAN": 0.295, "PBEsol": 0.329, "RPBE": 0.315}, {"member": "1.24 nm, of Ti6ClSi12", "r²SCAN": 0.355, "PBEsol": 0.36, "RPBE": 0.35}], "agreement": {"margin": 0.02, "all methods": {"on_each_member's_sign": {"agree": 2, "disagree": 0}, "on_each_pair's_order": {"agree": 1, "disagree": 0}}, "PBEsol against r²SCAN": {"on_each_member's_sign": {"agree": 2, "disagree": 0}, "on_each_pair's_order": {"agree": 1, "disagree": 0}, "mean_difference": 0.0195, "mean_absolute_difference_as_percent_of_the_mean_size": 6.0, "mean_absolute_difference_in_changes_between_members_as_percent_of_their_mean_size": 48.3}, "RPBE against r²SCAN": {"on_each_member's_sign": {"agree": 2, "disagree": 0}, "on_each_pair's_order": {"agree": 1, "disagree": 0}, "mean_difference": 0.0075, "mean_absolute_difference_as_percent_of_the_mean_size": 3.8, "mean_absolute_difference_in_changes_between_members_as_percent_of_their_mean_size": 41.7}}}, {"quantity": "the adsorption energy over half a molecule, in eV", "methods_and_checks": ["Plane-wave DFT in VASP, for perfect, free-standing cuts through the crystal, relaxed in r²SCAN, and scaled to each other method's lattice. The cover has one atom in each repeat of the bare film, or 4.9 per nm². It's perfectly ordered, so it changes the bands but scatters nothing. Its atoms lie 4.8 Å apart, in rows that are 4.3 Å apart and run at 0° to [100] and 61° to [10-1]. Sizes are nominal. The ballistic conductance counts the open channels at 300 K, and isn't a resistivity. It hasn't been checked against measurements."], "members": [{"member": "0.62 nm, of Ti3ClSi6", "r²SCAN": -2.51, "PBEsol": -2.43, "RPBE": -2.14}, {"member": "1.24 nm, of Ti6ClSi12", "r²SCAN": -2.53, "PBEsol": -2.44, "RPBE": -2.14}], "agreement": {"margin": 0.03, "all methods": {"on_each_member's_sign": {"agree": 2, "disagree": 0}, "on_each_pair's_order": {"agree": 0, "disagree": 0, "too_close_to_tell": 1}}, "PBEsol against r²SCAN": {"on_each_member's_sign": {"agree": 2, "disagree": 0}, "on_each_pair's_order": {"agree": 0, "disagree": 0, "too_close_to_tell": 1}, "mean_difference": 0.085, "mean_absolute_difference_as_percent_of_the_mean_size": 3.4, "mean_absolute_difference_in_changes_between_members_as_percent_of_their_mean_size": null}, "RPBE against r²SCAN": {"on_each_member's_sign": {"agree": 2, "disagree": 0}, "on_each_pair's_order": {"agree": 0, "disagree": 0, "too_close_to_tell": 1}, "mean_difference": 0.38, "mean_absolute_difference_as_percent_of_the_mean_size": 15.1, "mean_absolute_difference_in_changes_between_members_as_percent_of_their_mean_size": null}}}]}